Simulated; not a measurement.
{"material": "Amm2 BaTiO₃(100) on I4mm Pb₂ZrTiO₆(110) [perovskite (100)]", "family": "junctions of semiconductors and insulators", "design": {"substrate": "Pb2ZrTiO6", "film": "BaTiO3 Amm2", "fit": 1}, "method": "One abrupt interface between two stoichiometric slabs in vacuum, at 0 K, with the film strained to the substrate. Indices are on the axes of each space group's standard setting. Each crystal was relaxed beforehand in r²SCAN+rVV10 in VASP. The learned potential PET-MAD ranked its faces and endings, and with D3 chose the arrangement, and but for magnetic metals and some other magnets set the film's thinning and inner displacements and each slab's far face, which DFT holds as they are. r²SCAN+rVV10 in our DFT code (PAW, 480 eV, dipole correction) relaxed up to 6 Å on each side of the interface, and the same atoms of each slab alone, for up to three pairs of endings. The values are those of the pair with the highest work of separation less the cost of its two cuts, which is the potential's less what the bare slabs gain in DFT. Band edges are those of the unstrained bulk crystals in HSE06, plus any spin–orbit shift, lined up by the atoms' potentials in each slab's middle, and followed to the interface along any field there. The spin–orbit shifts of Pb₂ZrTiO₆ are HSE06's own, on that build. They're how far the whole zone's edges move, against the mean potential, when the coupling is turned on. The spin–orbit shifts of BaTiO₃ are from r²SCAN in VASP.", "check_against_measurements": {"summary": "The valence offsets were compared with published measurements on 103 pairs, whatever face was measured, and the conduction offsets on 40, many of them derived from measured gaps. They were 0.91 and 0.93 eV off (root mean square). Half of the valence offsets were within 0.38 eV, but 19 missed by over 1 eV, and the worst by 3.9 eV. Sorted afterwards, those with a face that is said to be made neutral by a partly filled plane, or with a warning of a field, did no better than predicting no change, and those with a gap of over 6 eV were about 1.2 eV off. The work and the dipole are unchecked. About a fifth of the library was added after this comparison: most of its magnets, ordered alloys and semimetals, every crystal of over 24 atoms, and those with Pr, Nd or a noble gas.", "properties": {"valence offset": {"bar": "missed, with a mean error in a change of 0.92 eV, against a bar of 0.35 and 1.76 for predicting no change", "least_change_taken_as_resolved": "0.95 eV"}, "conduction offset": {"bar": "missed, with a mean error in a change of 0.70 eV, against a bar of 0.35 and 1.42 for predicting no change", "least_change_taken_as_resolved": "0.95 eV"}}}, "known_limit": "Our DFT code often warns that a k-mesh, which is shifted off Γ, lacks the crystal's symmetry. For 107 bulk crystals with that warning, the HSE06 gaps were within 0.1 eV of VASP's. Its effect on the slabs is untested.", "warnings": ["Pb₂ZrTiO₆ is a small ordered cell, which stands for a crystal whose mixed atoms are usually disordered. Its gap and band edges may differ from a random one's by a few tenths of an eV.", "Nothing tests how far the two crystals would react in time, or whether this interface could be grown. Other faces, endings or oxygen contents can give very different values."], "caution": "Some of these results are doubtful; see the notes after them.", "substrate": {"formula": "Pb2ZrTiO6", "space_group": "I4mm", "lattice_lengths_A": [5.683, 5.683, 8.287], "face": "(110)", "cells_in_the_ending": 1, "outer_planes_before_relaxing": "ZrTiO₄, Pb₂O₂ at 2.0 Å", "on_the_relaxed_bare_face": "each element's outermost atom lies at a depth of 0.0 Å for O, 0.1 Å for Zr, 0.2 Å for Ti and 1.7 Å for Pb", "hse06_gap_eV": 3.11, "r2scan_rvv10_gap_without_spin_orbit_coupling_eV": 2.58, "spin_orbit_coupling_included": true, "bare_ionisation_energy_eV": 5.82, "bare_electron_affinity_eV": 2.7}, "film": {"formula": "BaTiO3", "space_group": "Amm2", "lattice_lengths_A": [3.972, 5.668, 5.683], "face": "(100)", "cells_in_the_ending": 1, "outer_planes_before_relaxing": "BaO, TiO₂ at 2.0 Å", "on_the_relaxed_bare_face": "each element's outermost atom lies at a depth of 0.0 Å for O, 0.1 Å for Ba and 1.9 Å for Ti", "note": "The lattice lengths are the unstrained crystal's, and the bare levels the strained film's.", "hse06_gap_eV": 3.52, "r2scan_rvv10_gap_without_spin_orbit_coupling_eV": 2.44, "spin_orbit_coupling_included": true, "bare_ionisation_energy_eV": 4.04, "bare_electron_affinity_eV": 0.53}, "fit": "2 cells of BaTiO₃(100) on 1 of Pb₂ZrTiO₆(110), with [010] along [1-11], in 33.3 Å² and 100 atoms; the film is strained by +3.2% and +0.1% in the plane and −0.8% along its normal", "values": {"valence_offset_eV": -0.7, "conduction_offset_eV": -0.3, "work_of_separation_J_per_m2": 2.59, "shortest_distance_across_A": 1.99, "interface_dipole_eV": -2.47, "alignment": "staggered (type II), with the lower conduction edge in BaTiO₃ and the higher valence edge in Pb₂ZrTiO₆"}, "standard_errors": {}, "definitions": {"valence_offset_eV": "The film's valence edge less the substrate's.", "conduction_offset_eV": "The film's conduction edge less the substrate's.", "work_of_separation_J_per_m2": "The energy to part the interface into two relaxed slabs, with the film still strained.", "shortest_distance_across_A": "The shortest distance between an atom of the substrate and one of the film.", "interface_dipole_eV": "How far joining raises the film's levels against the substrate's, from where a common vacuum level puts them."}, "search": ["the learned potential PET-MAD, with D3's dispersion, relaxed 64 placings of 4 pairs of endings, and has a work of separation of 2.59 J/m² for this one", "Pb₂ZrTiO₆ ends, before relaxing and in one cell of its face, in ZrTiO₄, Pb₂O₂ at 2.0 Å", "BaTiO₃ ends, before relaxing and in one cell of its face, in BaO, TiO₂ at 2.0 Å", "Pb₂ZrTiO₆'s indices are on its ordered cell's axes, and its (110) is the (100) face of its parent perovskite"], "other_endings": ["in the same DFT with BaTiO₃ ending in TiO₂, BaO at 2.0 Å, which ranks 0.13 J/m² behind: valence offset −0.86 eV, conduction offset −0.46 eV, dipole +0.75 eV and work of separation 2.46 J/m², with a bare ionisation energy of 7.43 eV for BaTiO₃ and Ti–O nearest across (its joined cell's furthest atom, of Pb, moved 0.37 Å)", "in the same DFT with Pb₂ZrTiO₆ ending in Pb₂O₂, ZrTiO₄ at 2.1 Å and BaTiO₃ ending in TiO₂, BaO at 2.0 Å, which ranks 0.39 J/m² behind: valence offset −0.69 eV, conduction offset −0.28 eV, dipole +1.14 eV and work of separation 2.20 J/m², with a bare ionisation energy of 5.60 eV for Pb₂ZrTiO₆, a bare ionisation energy of 7.43 eV for BaTiO₃ and Ti–O nearest across (its joined cell's furthest atom, of Pb, moved 0.15 Å)"], "bonding": "shortest distance across 1.99 Å (O–Ti, the film's atom first); contacts within 1.17 times their covalent radii and 0.7 Å of both atoms' shortest: O–Ti 3.0 per nm² at 1.99 Å, O–Zr 3.0 per nm² at 2.11 Å, Ba–O 24.0 per nm² at 2.80–3.03 Å", "structure": {"cell_A": [[5.772, 0.0, 0.0], [-0.177, 5.769, 0.0], [0.0, 0.0, 51.2]], "symbols": "O Pb Pb O Zr Ti O O O O O Pb Pb O Zr Ti O O O O O Pb Pb O Zr Ti O O O O O Pb Pb O Zr Ti O O O O O Pb Pb O Zr Ti O O O O Ti O O Ba O Ti O O Ba O Ti O O Ba O Ti O O Ba O Ti O O Ba O Ti O O Ba O Ti O O Ba O Ti O O Ba O Ti O O Ba O Ti O O Ba O", "substrate_atoms": 50, "positions_from_the_learned_potential_A": [[4.8, 1.56, 6.67], [4.1, 3.86, 6.77], [1.29, 1.42, 6.7], [1.71, 3.7, 6.8], [4.5, 1.13, 8.66], [1.47, 4.09, 8.62], [3.43, 2.86, 8.72], [-0.03, 5.16, 8.56], [2.82, 5.53, 8.59], [0.63, 2.26, 8.76], [1.75, 3.92, 10.63], [1.43, 1.33, 10.78], [4.19, 4.09, 10.72], [4.72, 1.11, 10.75], [1.51, 4.14, 12.71], [4.49, 1.24, 12.71], [0.11, 5.5, 12.71], [3.18, 2.52, 12.71], [0.28, 2.45, 12.71], [3.16, 5.42, 12.71], [4.69, 1.05, 14.66], [4.25, 4.28, 14.72], [1.45, 1.39, 14.72], [1.72, 3.93, 14.78], [4.48, 1.25, 16.73], [1.52, 4.12, 16.73], [3.08, 2.61, 16.73], [0.2, 5.4, 16.73], [3.07, 5.33, 16.73], [0.36, 2.53, 16.73], [1.72, 3.93, 18.68], [1.45, 1.39, 18.74], [4.25, 4.28, 18.74], [4.69, 1.05, 18.8], [1.5, 4.14, 20.75], [4.5, 1.24, 20.74], [0.09, 5.47, 20.73], [3.2, 2.52, 20.74], [0.3, 2.43, 20.74], [3.15, 5.42, 20.74], [4.69, 1.04, 22.68], [4.22, 4.27, 22.74], [1.48, 1.44, 22.76], [1.74, 3.91, 22.81], [4.52, 1.22, 24.74], [1.54, 4.12, 24.81], [3.09, 2.59, 24.8], [0.21, 5.4, 24.78], [3.04, 5.36, 24.74], [0.33, 2.58, 24.74], [4.55, 1.32, 44.39], [0.19, 2.48, 44.53], [3.2, 2.46, 44.49], [4.48, 4.1, 42.63], [4.6, 1.1, 42.53], [4.55, 1.33, 40.55], [0.19, 2.54, 40.57], [3.18, 2.52, 40.57], [4.48, 4.12, 38.61], [4.59, 1.11, 38.61], [4.56, 1.33, 36.64], [0.17, 2.55, 36.64], [3.16, 2.51, 36.64], [4.48, 4.12, 34.67], [4.59, 1.11, 34.67], [4.56, 1.33, 32.7], [0.17, 2.55, 32.7], [3.16, 2.51, 32.7], [4.47, 4.12, 30.73], [4.6, 1.1, 30.74], [4.54, 1.32, 28.78], [0.2, 2.55, 28.76], [3.17, 2.53, 28.76], [4.46, 4.09, 26.79], [4.61, 1.1, 26.84], [1.58, 4.2, 44.39], [2.99, 5.36, 44.53], [0.22, 5.34, 44.49], [1.68, 1.22, 42.63], [1.62, 3.99, 42.53], [1.57, 4.21, 40.55], [2.99, 5.42, 40.57], [0.2, 5.4, 40.57], [1.68, 1.23, 38.61], [1.62, 3.99, 38.61], [1.58, 4.21, 36.64], [2.97, 5.43, 36.64], [0.19, 5.4, 36.64], [1.68, 1.23, 34.67], [1.62, 3.99, 34.67], [1.58, 4.21, 32.7], [2.97, 5.43, 32.7], [0.19, 5.4, 32.7], [1.68, 1.23, 30.73], [1.62, 3.99, 30.73], [1.56, 4.2, 28.77], [2.99, 5.43, 28.76], [0.2, 5.41, 28.77], [1.67, 1.22, 26.79], [1.61, 4.02, 26.77]], "relaxed_positions_A": [[4.8, 1.56, 6.67], [4.1, 3.86, 6.77], [1.29, 1.42, 6.7], [1.71, 3.7, 6.8], [4.5, 1.13, 8.66], [1.47, 4.09, 8.62], [3.43, 2.86, 8.72], [-0.03, 5.16, 8.56], [2.82, 5.53, 8.59], [0.63, 2.26, 8.76], [1.75, 3.92, 10.63], [1.43, 1.33, 10.78], [4.19, 4.09, 10.72], [4.72, 1.11, 10.75], [1.51, 4.14, 12.71], [4.49, 1.24, 12.71], [0.11, 5.5, 12.71], [3.18, 2.52, 12.71], [0.28, 2.45, 12.71], [3.16, 5.42, 12.71], [4.69, 1.05, 14.66], [4.25, 4.28, 14.72], [1.45, 1.39, 14.72], [1.72, 3.93, 14.78], [4.48, 1.25, 16.73], [1.52, 4.12, 16.73], [3.08, 2.61, 16.73], [0.2, 5.4, 16.73], [3.07, 5.33, 16.73], [0.36, 2.53, 16.73], [1.72, 3.93, 18.68], [1.45, 1.39, 18.74], [4.25, 4.28, 18.74], [4.69, 1.05, 18.8], [1.5, 4.14, 20.75], [4.5, 1.24, 20.74], [0.1, 5.48, 20.74], [3.19, 2.52, 20.74], [0.29, 2.44, 20.74], [3.15, 5.42, 20.74], [4.69, 1.05, 22.68], [4.23, 4.28, 22.74], [1.47, 1.43, 22.75], [1.73, 3.91, 22.82], [4.52, 1.22, 24.74], [1.54, 4.12, 24.8], [3.09, 2.6, 24.82], [0.21, 5.4, 24.78], [3.03, 5.36, 24.74], [0.33, 2.57, 24.74], [4.55, 1.31, 44.39], [0.19, 2.48, 44.53], [3.2, 2.46, 44.49], [4.48, 4.1, 42.63], [4.6, 1.1, 42.53], [4.55, 1.33, 40.55], [0.19, 2.54, 40.57], [3.18, 2.52, 40.57], [4.48, 4.12, 38.61], [4.59, 1.1, 38.61], [4.56, 1.33, 36.64], [0.17, 2.55, 36.64], [3.16, 2.51, 36.64], [4.48, 4.12, 34.67], [4.59, 1.1, 34.67], [4.56, 1.33, 32.7], [0.17, 2.55, 32.7], [3.16, 2.51, 32.7], [4.47, 4.11, 30.73], [4.6, 1.1, 30.74], [4.54, 1.31, 28.78], [0.2, 2.55, 28.76], [3.17, 2.52, 28.76], [4.46, 4.09, 26.79], [4.61, 1.1, 26.84], [1.58, 4.2, 44.39], [2.99, 5.36, 44.53], [0.22, 5.34, 44.49], [1.68, 1.22, 42.63], [1.62, 3.99, 42.53], [1.57, 4.21, 40.55], [2.99, 5.42, 40.57], [0.2, 5.4, 40.57], [1.68, 1.23, 38.61], [1.62, 3.99, 38.61], [1.58, 4.21, 36.64], [2.97, 5.43, 36.64], [0.19, 5.4, 36.64], [1.68, 1.23, 34.67], [1.62, 3.99, 34.67], [1.58, 4.21, 32.7], [2.97, 5.43, 32.7], [0.19, 5.4, 32.7], [1.68, 1.23, 30.73], [1.62, 3.99, 30.73], [1.56, 4.2, 28.76], [2.99, 5.43, 28.76], [0.2, 5.41, 28.77], [1.67, 1.21, 26.79], [1.61, 4.02, 26.78]], "largest_force_eV_per_A": 0.03}, "notes_on_the_results": {"warnings": ["In the slab of BaTiO₃, the elements' potentials have shifted from the bulk's by amounts that differ by 0.39 eV, and their mean places its edges.", "The comparison with measurements had no search of the whole zone, and took every spin–orbit shift from r²SCAN, so it doesn't test how the edges of Pb₂ZrTiO₆ are found here."]}, "run_times": ["structure search with the learned potential PET-MAD and D3 (100 atoms): 313 s on 16 vCPUs (AMD EPYC).", "r²SCAN+rVV10 potentials and edges of a bulk crystal in our DFT code, 2 runs (5 to 10 atoms): 7 to 17 s each on 16 vCPUs (AMD EPYC, Intel Xeon).", "HSE06 band edges of a bulk crystal in our DFT code, 2 runs (5 to 10 atoms): 19 to 39 s each on 16 vCPUs (Intel Xeon).", "r²SCAN+rVV10 relaxation of a slab in our DFT code, 7 runs (50 to 100 atoms): 38 to 263 s each on 16 vCPUs (AMD EPYC, Intel Xeon).", "r²SCAN+rVV10 single point of a slab in our DFT code, 7 runs (50 to 100 atoms): 22 to 101 s each on 16 vCPUs (AMD EPYC, Intel Xeon).", "HSE06 band edges of Pb₂ZrTiO₆, at listed points and over the zone, in our DFT code (10 atoms): 21 s on 16 vCPUs (AMD EPYC).", "HSE06 band edges of Pb₂ZrTiO₆ over the zone, without and with spin–orbit coupling, each started from r²SCAN, in our DFT code (10 atoms): 351 s on 16 vCPUs (Intel Xeon).", "HSE06 band edges of BaTiO₃, at listed points and over the zone, in our DFT code (5 atoms): 12 s on 16 vCPUs (Intel Xeon)."]}